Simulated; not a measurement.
{"material": "P6₃/mmc Pr(0001) on Fdd2 PtF₄(110)", "family": "metals on semiconductors and insulators", "design": {"substrate": "PtF4", "film": "Pr", "fit": 1}, "method": "Our DFT code. r²SCAN+rVV10 with PAW at 480 eV and a dipole correction, on two stoichiometric slabs that meet at one interface, in vacuum. A metal's slab is about 12 Å thick, and another's about 18 to 22 Å, or less in the densest crystals. The learned potential PET-MAD, with D3, thins the strained film, relaxes each slab's far face, and searches the placings of a few stored endings. It moves a magnetic metal, and some other magnets, only as a whole, and those thin as a usual metal does. For up to three pairs of endings, DFT then relaxes up to 6 Å on each side of the interface, with the rest of the film rigid, and the same atoms of each slab alone. The values are those of the pair with the highest work of separation less the cost of its two cuts, which is the potential's less what the bare slabs gain in DFT. Band edges are the unstrained bulk crystals' in HSE06, plus spin–orbit shifts from r²SCAN in VASP where an element is as heavy as Cu (in a magnet, only with Se, Br, Te or I). They are lined up by the atoms' potentials in each slab's middle, and followed to the interface along any field there. Where a metal's carriers enter r²SCAN's own bands, they are read just behind the relaxed atoms. The crystals were relaxed once beforehand in VASP's r²SCAN+rVV10, and PET-MAD ranked their faces.", "check_against_measurements": {"summary": "The barriers were compared with published measurements on 249 pairs, whatever face was measured and with a pair's two barriers related by its measured gap, and were 0.45 eV off for electrons and 0.53 for holes (root mean square), with the largest misses on wide gaps. Their differences between two substrates under one metal beat predicting none, though for electrons only narrowly without the gaps of over 5 eV, but those between two metals on one substrate didn't: they were 0.44 eV off against 0.38, though 70% of those measured at 0.2 eV or more had the right sign. The works were compared with those of 62 pairs, mostly from liquid drops on ceramics or glass and then raised by 28% (the median by which the solid metals' calculated surface energies exceed their liquids' measured surface tensions), and were 0.76 J/m² too high on average, most of all on nitrides, SiC and diamond, and their differences were worse than predicting none (1.04 against 0.54 J/m²). The dipole is unchecked. Where two metals' barriers were calculated to differ by 0.65 eV or more, the measured difference was typically a third of that, so a ranking of metals is the calculation's, and may not hold in real contacts. The 25 electron barriers that were calculated at 0.6 eV or less, with 1.5 eV or more for holes, were 0.5 eV too low on average. About a fifth of the library was added after this comparison: most of its magnets, ordered alloys and semimetals, every crystal of over 24 atoms, and those with Pr, Nd or a noble gas. Eleven electron barriers with those metals, seven of them Cr's, were then 0.77 eV off, or 0.43 without Cr on BN, which was 2.2 eV too low. Three more were stopped unfinished.", "properties": {"electron barrier": {"bar": "missed, with an error in a change of substrate of 0.63 eV, against a bar of 0.40 and 1.31 for predicting no change", "least_change_taken_as_resolved": "0.65 eV"}, "hole barrier": {"bar": "missed, with an error in a change of substrate of 0.80 eV, against a bar of 0.40 and 1.71 for predicting no change", "least_change_taken_as_resolved": "0.8 eV"}}, "failed": {"a barrier's change between two metals on one substrate": "an error of 0.44 eV, against a bar of 0.40 and 0.38 for predicting no change", "work of separation": "an error in a change of 1.04 J/m², against a bar of 0.45 and 0.54 for predicting no change"}}, "known_limit": "Against measurements of liquid metals on crystals with a gap, this method's works of separation did worse than predicting no change. They are those of ideal, clean faces, and can be many times the measured ones, above all on diamond, SiC and nitrides.", "no_result": "In the learned potential PET-MAD the two crystals' atoms mix at once, so the search found no abrupt interface.", "run_times": ["r²SCAN+rVV10 potentials and edges of a bulk crystal in our DFT code (10 atoms): 12 s on 16 vCPUs (AMD EPYC).", "HSE06 band edges of a bulk crystal in our DFT code (10 atoms): 19 s on 16 vCPUs (AMD EPYC)."]}